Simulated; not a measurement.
{"formula": "Rb3MoN3", "space_group": "Cmcm", "property": "orbital make-up of the electronic states", "method": {"name": "r²SCAN, with Löwdin's projections of the states", "program": "our DFT code", "known_error": "In our tests on 61 crystals, our DFT code and VASP agreed within 0.05 eV on a centre and 1 point on a share nine times in ten, but another choice of orbitals often changes a share by 10 to 60% of itself, and typically moves a centre by 0.1 eV, or by 0.3 for an early metal's d and 0.7 for a metal's p."}, "notes": ["Our DFT code projects the states on free atoms' orbitals, made orthogonal by Löwdin's method, and our own script averages over energy, so counts and shares are approximate.", "A shell's centre is the mean energy of the middle 80% of its filled states, over all its element's atoms, and its marks are the means around their 10% and 90% points. Its count includes its share of the bonds, so a formally empty shell has one too.", "What a shell has below the lowest energy that is counted, as in the 2s bands of N, O and F, is left out, so its count can be short.", "Energies are from the valence-band top, and states are counted down to −12 eV, or −17 for Rb 4p. A shell may have gaps between its marks, so its centre is a mean and needn't be a level. Weight in a distant band can pull a mark far out, and the centre too.", "The shares of the highest filled and the lowest empty state are means over any states that are degenerate with them. Those within 0.3 eV can differ, since a flatter band nearby can outweigh that state.", "The rest of the states lies in shells that aren't named, such as most elements' outer s, or in no orbital, as between the atoms. Most metals' empty p shells aren't projected on, so their neighbours' counts and shares take in part of that weight.", "These states are calculated without spin–orbit coupling, which would split Rb 4p.", "The remaining notes are on the crystal's structure and ground state.", "The gap in r²SCAN is typically 20 to 30% too narrow, by our tests."], "structure": {"cell": {"a": 12.588, "b": 7.37, "c": 6.566}, "sites": [["Rb", "4c", 0, 0.3629, 0.25], ["Rb", "8e", 0.2361, 0, 0], ["Mo", "4c", 0, 0.8557, 0.25], ["N", "4a", 0, 0, 0], ["N", "8g", 0.1175, 0.7145, 0.25]], "relaxed_in": "r²SCAN", "starting_structure": "a guess, made by putting other elements into another crystal's structure, and relaxing or resizing it with learned potentials"}, "values": {"filled_shells": {"Rb 4p": {"electrons_per_atom": 6.0, "centre_eV": -11.28, "lower_mark_eV": -12.1, "upper_mark_eV": -10.9}, "Mo 4d": {"electrons_per_atom": 4.1, "centre_eV": -3.12, "lower_mark_eV": -5.1, "upper_mark_eV": -2.1}, "N 2p": {"electrons_per_atom": 4.3, "centre_eV": -1.64, "lower_mark_eV": -3.7, "upper_mark_eV": -0.2}}, "shares_within_0.3_eV_of_the_valence_band_top_percent": {"N 2p": 94, "the rest": 6}, "shares_within_0.3_eV_of_the_conduction_band_bottom_percent": {"Mo 4d": 57, "N 2p": 19, "the rest": 24}, "shares_of_the_highest_filled_state_percent": {"N 2p": 96, "the rest": 4}, "shares_of_the_lowest_empty_state_percent": {"Mo 4d": 56, "N 2p": 11, "the rest": 33}}, "ground_state": {"method": "r²SCAN", "program": "our DFT code", "energy_above_hull_meV_per_atom": 0, "magnetic_order": "none"}, "notes_on_the_results": {"notes": ["The highest energy at which Rb 4p holds most of the states is −10.62 eV, and the next band begins 6.40 eV above that."]}, "run_times": {"this_property": ["Our DFT code, r²SCAN single point with density of states (14 atoms, 4×4×4 k-mesh, 9×9×9 k-mesh for the density of states): 31 s on 16 vCPUs (Intel Xeon)."]}}